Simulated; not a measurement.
{"title": "Ordered monolayers of R–NH₂ (R = butyl) on bare rutile TiO₂(110)", "method": "Plane-wave PAW DFT in VASP 6.6.1, at 0 K with no vibrations. rev-vdW-DF2 relaxed the structures, and r²SCAN+rVV10, optB88-vdW and BEEF-vdW are single points on those. The three vdW-DFs use VASP's recommended PAW datasets at 500 eV, and r²SCAN+rVV10 harder ones at 600 eV. The single points have real-space projectors, a dipole correction and on a metal a finer mesh of k-points than the relaxations. Smearing is Gaussian, of 0.15 eV on a metal and otherwise 0.03, and energies are extrapolated to none. At each density, rigid molecules with extended chains were packed from random starts, the learned potential PET-MAD-S with D3 relaxed and varied the best of those, and DFT relaxed the lowest few. The free molecule is the lowest of up to four conformers, with its chain extended. A second search on the potential began from the lowest arrangements of the heads and their protons that it had found with ethyl tails.", "known_errors": "This kind of calculation missed our marks against measured monolayers, each of which was compared at its measured density, or else at the one with the lowest energy per molecule. For 33 layers the change of work function was off by 0.5 to 0.6 eV (69 to 87%, by the functional), mostly too negative, which is about as poor as guessing one value. Only 8 of those were measured from a clean face, and there rev-vdW-DF2 was off by 0.4 eV (56%). The tilts of 22 were off by 23° (109%), mostly too large. The thicknesses of 13 were off by 18%, and the densities of 18 by 19%, both mostly too small. The energies are unchecked. A second, harder search of 55 random layers found a packing over 0.1 eV lower for 3 of them, by up to 0.3 eV (16%). It moved their changes of work function, which depend strongly on the packing, by about 0.14 eV (12%) on average, and by up to 1.6 eV. Finer k-points moved 16 layers' energies by at most 0.02 eV (0.3% on average). The layer is a perfect crystal with at most three molecules in its cell, on a flat face. So small a cell can space the heads unevenly, which overstates a layer's crowding. A real layer has disordered chains, domains and pinholes, and may rebuild the face, as thiolates do on Cu, Ag and Au by binding adatoms. The search started from the stated form of the head, with acidic protons free to move, so another form may be lower. No barrier to forming the layer, or to its falling apart, was calculated. The energies leave out the entropy that a gas loses on binding, and any solvent, so they don't by themselves say which density forms. ", "face": {"name": "bare rutile TiO₂(110)", "made": "The slab was cut from the bulk crystal, with 3 trilayers, of which the lowest is held. Its back has split water, which stands in for the crystal below. It keeps the lattice constants of r²SCAN+rVV10, and was relaxed again in each layer's own cell.", "caveat": "Binding on this face swings with the number of layers. On the bare slab, split water is bound about 0.1 eV (8%) more strongly than the mean for six and seven layers, and NH₃ within 2% of it. The slab's highest filled level lies in its lower half, about 0.3 eV inside the upper half's gap."}, "molecule": {"formula": "C₄H₁₁N", "smiles": "NCCCC", "R": "butyl"}, "equation": "R–NH₂ → RNH₂*", "notation": "* marks what is on the face, and a negative energy is downhill from the clean face and the gas. A tilt is from the face's normal, and the thickness runs from the clean face's highest atom to each molecule's highest, both other than H, and is averaged over the cell's molecules. The change of work function is that of the vacuum level over the face, against that under the slab. It leaves out band bending.", "layers": [{"molecules_per_nm²": 5.23, "area_per_molecule_Å²": 19.1, "molecules_in_the_cell": 2, "k_points": "3×3", "energy_of_the_equation_per_molecule_eV": {"rev-vdW-DF2": -1.22, "r²SCAN+rVV10": -1.29, "optB88-vdW": -1.42, "BEEF-vdW": -0.95}, "energy_per_area_in_rev-vdW-DF2_eV_per_nm²": -6.4, "change_of_work_function_eV": {"rev-vdW-DF2": -1.81, "r²SCAN+rVV10": -1.83, "optB88-vdW": -1.82, "BEEF-vdW": -1.77}, "tilt_of_each_tail_degrees": [29, 24], "thickness_Å": 6.1, "gauche_bonds_within_the_cell's_tails": 0, "each_molecule's_bonds_to_the_face_Å": ["none", "N–Ti 2.25"], "packings_relaxed_with_the_potential": 236, "DFT's_other_packings_above_it_eV_per_molecule": [0.02, 0.04], "notes_on_the_results": {"doubts": ["Not every molecule has a bond to the face, going by distances."]}}, {"molecules_per_nm²": 3.49, "area_per_molecule_Å²": 28.7, "molecules_in_the_cell": 2, "k_points": "2×3", "energy_of_the_equation_per_molecule_eV": {"rev-vdW-DF2": -1.48, "r²SCAN+rVV10": -1.62, "optB88-vdW": -1.7, "BEEF-vdW": -1.0}, "energy_per_area_in_rev-vdW-DF2_eV_per_nm²": -5.1, "change_of_work_function_eV": {"rev-vdW-DF2": -2.07, "r²SCAN+rVV10": -2.1, "optB88-vdW": -2.08, "BEEF-vdW": -2.05}, "tilt_of_each_tail_degrees": [66, 60], "thickness_Å": 3.6, "gauche_bonds_within_the_cell's_tails": 0, "each_molecule's_bonds_to_the_face_Å": ["N–Ti 2.29", "N–Ti 2.34"], "packings_relaxed_with_the_potential": 236, "DFT's_other_packings_above_it_eV_per_molecule": [0.01, 0.03]}, {"molecules_per_nm²": 2.61, "area_per_molecule_Å²": 38.3, "molecules_in_the_cell": 1, "k_points": "3×3", "energy_of_the_equation_per_molecule_eV": {"rev-vdW-DF2": -1.65, "r²SCAN+rVV10": -1.79, "optB88-vdW": -1.86, "BEEF-vdW": -1.21}, "energy_per_area_in_rev-vdW-DF2_eV_per_nm²": -4.3, "change_of_work_function_eV": {"rev-vdW-DF2": -1.98, "r²SCAN+rVV10": -2.02, "optB88-vdW": -1.99, "BEEF-vdW": -1.95}, "tilt_of_each_tail_degrees": [70], "thickness_Å": 3.1, "gauche_bonds_within_the_cell's_tails": 0, "each_molecule's_bonds_to_the_face_Å": ["N–Ti 2.27"], "packings_relaxed_with_the_potential": 199, "DFT's_other_packings_above_it_eV_per_molecule": [0.06, 0.07]}], "between_the_densities": {"molecules_per_nm²_with_the_lowest_energy_per_molecule": {"rev-vdW-DF2": 2.61, "r²SCAN+rVV10": 2.61, "optB88-vdW": 2.61, "BEEF-vdW": 2.61}, "one_density_is_within_0.05_eV_of_the_lowest_in_every_method": true, "energy_of_each_added_molecule_eV": {"from 2.61 to 3.49 per nm²": {"rev-vdW-DF2": -1.0, "r²SCAN+rVV10": -1.1, "optB88-vdW": -1.2, "BEEF-vdW": -0.4}, "from 3.49 to 5.23 per nm²": {"rev-vdW-DF2": -0.7, "r²SCAN+rVV10": -0.6, "optB88-vdW": -0.9, "BEEF-vdW": -0.9}}, "note": "An added molecule's energy is a small difference between two layers, which magnifies their errors several times."}, "structure_of_one_layer": {"molecules_per_nm²": 3.49, "cell_Å": [[-8.591, 1.743, 0.0], [1.449, -6.973, 0.0], [0.0, 0.0, 36.0]], "atoms_Å": ["O -8.49 1.58 1.39 held", "H -6.45 -4.73 1.00 held", "O -4.30 0.87 2.00 held", "H -3.32 -5.46 1.43 held", "Ti -4.76 -3.49 3.27 held", "Ti -1.66 -5.23 3.27 held", "O -1.94 0.15 3.27 held", "O -2.82 -3.64 3.27 held", "O -4.30 0.87 4.54 held", "O -8.59 1.75 5.30", "Ti -4.29 0.88 6.66", "Ti -3.56 -2.61 6.61", "O -2.41 -4.19 6.56", "O -0.89 -6.26 6.58", "O -8.56 1.71 7.83", "O -4.32 0.92 8.55", "Ti -8.61 1.75 9.60", "Ti -1.65 -5.19 9.97", "O -1.90 0.19 9.87", "O -2.85 -3.58 10.06", "O -4.26 0.87 11.11", "O -4.66 -3.65 1.39 held", "H -4.07 -2.98 1.00 held", "O -0.47 -4.36 2.00 held", "H -0.94 -3.72 1.43 held", "Ti -2.38 -1.74 3.27 held", "Ti 0.72 -3.49 3.27 held", "O -6.70 -3.33 3.27 held", "O -0.44 -1.90 3.27 held", "O -0.47 -4.36 4.54 held", "O -4.73 -3.46 5.32", "Ti -0.46 -4.35 6.67", "Ti -1.20 -0.89 6.47", "O -0.03 -2.45 6.54", "O -7.10 -2.78 6.59", "O -4.75 -3.52 7.90", "O -0.50 -4.29 8.56", "Ti -4.80 -3.51 9.80", "Ti -7.87 -1.71 10.02", "O -6.72 -3.36 9.91", "O -0.46 -1.83 10.06", "O -0.44 -4.38 11.12", "O -2.28 -1.90 1.39 held", "H -1.69 -1.24 1.00 held", "O -6.68 -0.87 2.00 held", "H -7.15 -0.23 1.43 held", "Ti 0.00 0.00 3.27 held", "Ti -5.49 0.00 3.27 held", "O -4.32 -1.59 3.27 held", "O -5.20 -5.38 3.27 held", "O -6.68 -0.87 4.54 held", "O -2.40 -1.75 5.33", "Ti -6.68 -0.86 6.68", "Ti -5.92 -4.33 6.46", "O -6.23 1.03 6.54", "O -4.72 -1.03 6.60", "O -2.35 -1.75 7.91", "O -6.71 -0.83 8.56", "Ti -2.40 -1.73 9.82", "Ti -5.48 0.02 9.99", "O -4.32 -1.59 9.91", "O -5.25 -5.36 10.02", "O -6.62 -0.91 11.14", "N -4.98 -3.27 12.07", "C -5.91 -3.96 13.00", "C -5.44 -5.35 13.41", "C -4.06 -5.42 14.07", "C -3.74 -6.85 14.53", "H -4.03 -3.33 12.43", "H -5.27 -2.28 12.02", "H -6.90 -4.00 12.52", "H -6.03 -3.34 13.91", "H -6.19 -5.75 14.12", "H -5.45 -6.03 12.54", "H -4.01 -4.73 14.93", "H -3.29 -5.12 13.34", "H -4.44 -7.19 15.31", "H -3.83 -7.54 13.67", "H -2.72 -6.93 14.93", "N -1.07 -8.19 12.10", "C 0.06 -8.46 13.02", "C -0.07 -9.84 13.65", "C 1.21 -10.29 14.36", "C 1.08 -11.71 14.91", "H -1.22 -7.18 11.97", "H -1.94 -8.49 12.55", "H 0.11 -7.68 13.80", "H 0.99 -8.41 12.43", "H -0.92 -9.84 14.36", "H -0.28 -10.56 12.85", "H 1.45 -9.59 15.18", "H 2.04 -10.24 13.64", "H 0.26 -11.79 15.64", "H 0.86 -12.41 14.09", "H 2.00 -12.04 15.40"]}, "run_times": ["rev-vdW-DF2 relaxation of a molecule in VASP, with the learned potential PET-MAD-S choosing the steps, 2 runs (16 atoms): 189 to 276 s each on 32 vCPUs (AMD EPYC).", "single points of a molecule in VASP, in rev-vdW-DF2, optB88-vdW, BEEF-vdW (16 atoms): 224 s on 32 vCPUs (AMD EPYC).", "single points of a molecule in VASP, in r²SCAN+rVV10 (16 atoms): 197 s on 32 vCPUs (Intel Xeon).", "search over packings with the learned potential PET-MAD-S and D3, 12 runs (62 to 95 atoms): 299 to 514 s each on 32 vCPUs (AMD EPYC, Intel Xeon).", "rev-vdW-DF2 relaxation in VASP, with the learned potential PET-MAD-S choosing the steps, 12 runs (58 to 95 atoms): 349 to 535 s each on 32 vCPUs (AMD EPYC, Intel Xeon).", "rev-vdW-DF2 relaxation in VASP, with the learned potential PET-MAD-S choosing the steps, 4 runs (42 atoms): 427 to 1,037 s each on 16 vCPUs (AMD EPYC, Intel Xeon).", "single points in VASP, in rev-vdW-DF2, optB88-vdW, BEEF-vdW, 4 runs (58 to 95 atoms): 355 to 680 s each on 32 vCPUs (AMD EPYC, Intel Xeon).", "single points in VASP, in r²SCAN+rVV10, 6 runs (42 to 95 atoms): 685 to 1,223 s each on 32 vCPUs (AMD EPYC).", "single points in VASP, in rev-vdW-DF2, with spin, 3 runs (58 to 95 atoms): 279 to 480 s each on 32 vCPUs (AMD EPYC, Intel Xeon).", "single points in VASP, in rev-vdW-DF2, optB88-vdW, BEEF-vdW, 2 runs (42 atoms): 516 to 570 s each on 16 vCPUs (AMD EPYC).", "search over packings with the learned potential PET-MAD-S and D3, 6 runs (52 to 58 atoms): 216 to 355 s each on 16 vCPUs (AMD EPYC, Intel Xeon)."]}